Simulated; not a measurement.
{"film": "amorphous In–Ga oxide (In:Ga = 1:5)", "defect": "an oxygen vacancy", "series": "Oxygen vacancies in amorphous In–Ga oxide (In:Ga = 1:5), from site to site", "method": "Plane-wave PAW DFT in our DFT code, at the one k-point (¼, ¼, ¼) and at the film's own fixed lattice. r²SCAN found the structures, with the middle of a smooth cutoff at 330 eV in the searches and then at 540 eV. HSE06, DD-PBE0 and HISS are single points at those structures, at 510 eV. DD-PBE0 has 1/ε∞ = 0.298 of exact exchange, by the film's calculated ε∞, and HISS is a double range-separated hybrid. An even number of electrons was relaxed without spin, and then tested for a lower magnetic state in r²SCAN, but in the hybrids only at saddles with a narrow gap. \"HSE06, relaxed\" is no single point, but has each structure converged again in HSE06. At each charge DFT relaxed starting structures about the site, and for a full shell that stayed there a learned potential proposed more. The lowest form at the site was taken, which needn't be the lowest in the cell. Where hops were searched, it then settled, step by step, into any lower minimum that it reaches with its electrons kept, either over less than 0.2 eV or, if that minimum is no hop away, by a way no higher than its lowest hop. Values are for the settled form unless they say otherwise. A vacancy lies at that O site of the perfect film which is left over when all O are matched to those by the least movement, so it can move while trapped electrons stay on some of the same metals. An ionised one often settles at another site, and its main level then includes that move. Annealing, which wasn't done, would let an ionised one find lower sites and the glass close up further about it, and so raise its levels. A hop moves an O or H by over 1.5 Å to another site, or changes what an H is bonded to. It keeps any trapped electrons at every minimum and saddle on its way, and in r²SCAN has a barrier back of at least 0.15 eV. Its barrier is r²SCAN's highest saddle over the start, with no zero-point energy or correction for images. Where it has several, those within 0.1 eV of that one were tested too, and some lower ones, as where its prefactor is large. Its rate adds the waiting time over any of them that lengthens the wait by a quarter or more in some method. An untested one may still be the slowest. A rate is along that one way, and counts no time in any minimum but the start. A hop's end may fall further. A single hop may be undone, so these aren't the activation energies of diffusion. Climbing-image nudged elastic bands (NEBs) ran towards the likeliest neighbouring minima. A saddle was sought at each hump, and any that converged was relaxed down both sides, until saddles, or NEBs with no hump, joined the two ends, or a few rounds had run. The lowest hops found are given, with each sort of end in turn. Rates are from harmonic transition-state theory with quantum modes and no thermal expansion, times Skodje and Truhlar's tunnelling factor for a parabolic barrier. A prefactor is one saddle's rate divided by exp(−barrier/kT), so it includes the zero-point energy, which the barrier leaves out. Every method's rate has r²SCAN's prefactor, in which any other mode within 15 cm⁻¹ of zero counts as 15. The modes are the whole cell's, at the lower cutoff. Structures and charges are r²SCAN's. In, Ga and Zn count as bonded to O within 2.65, 2.35 and 2.5 Å, and to H within 2.45, 2.2 and 2.25. A bond to O is broken or made if it passes that by 0.15 Å on both sides. Coordinates are in Å from the O, the vacant site, the H or the middle of two H.", "film's_making": "The film is modelled by 8 cubic, periodic and stoichiometric cells of 180 atoms, with no surface and no hydrogen of their own. A learned potential cooled each from a melt, at 10 K/ps from 1,900 to 700 K, at no pressure. r²SCAN relaxed the cells to zero pressure, though a cube keeps a shear stress of about 1 GPa, and aged them: it put a vacancy (neutral, and +2) or a proton at each O, or a hydride beside each metal atom, relaxed, undid that and relaxed again, and kept any form that was over 0.04 eV lower with no O–O or metal–metal bond. A wider search can still find lower ones. A sputtered or ALD film isn't made so, and its structure may differ.", "known_errors": "At 34 sites r²SCAN's search was repeated with twice the effort and another seed. Of their 50 lowest barriers, 37 stayed within 0.05 eV. The rest moved by a median of 24%, and three several-fold, mostly as the defect began in another form. At the full cutoff and with opposite finite differences, 12 hops' r²SCAN prefactors moved by 0.08 of a decade (root mean square; 20%), but the harmonic approximation itself wasn't tested. Converged again in cells eight times as large, in r²SCAN at the lower cutoff, 61 barriers moved by 0.10 eV (root mean square; 12% of their mean), and most where the defect rearranges the film widely. Nine more had saddles whose filled level lay over r²SCAN's conduction edge or within 0.3 eV of it, and at least four of those ionised. Even with their electrons kept at the defect, the nine fell by 25% on average (17% in HSE06 at those structures), and two by over 75%. At the same structures, 31 r²SCAN barriers differed in VASP by 0.05 eV (root mean square; 6%). Against the RPA at the same structures, 36 barriers of defects with H were on average 12% lower in r²SCAN, and 7 to 8% in HSE06 and DD-PBE0, while HISS's scattered by 12%. For 24 of bare vacancies, the root mean square difference was 5% in HSE06 and DD-PBE0, 10% in r²SCAN and 14% in HISS. ", "lab_check": "We found no measured barrier or rate that is known to be this defect's, so these values are unchecked. Models of films' anneals and transistors' drift that were built on like calculations have missed their tests against measurements.", "cell": {"atoms": "In12 Ga60 O108", "side_Å": 12.94, "film's_density_g/cm³": 5.5}, "site": "cell 7, site 85 (InGa2), an O that was chosen at random, apart from its cell's others", "charges": [{"charge": "+2", "start": {"vacant_O_site_in_the_perfect_film": {"its_metals_(and_how_many_O_each_has)": "Ga at 1.87 Å (5 O), Ga at 1.94 Å (4 O), In at 2.16 Å (6 O)", "Bader_charge_e": -1.3, "electron's_potential_energy_over_the_mean_at_O_eV": -0.28}}, "search": "13 relaxations at neighbouring places, 44 NEBs and 45 saddles", "hops": [{"hop": "the vacancy moves", "saddles_on_the_way": 1, "film's_change": {"furthest_move": "O by 1.59 Å", "move_over_0.5_Å": "3 O and 2 Ga", "bonds_broken": "1 In–O and 4 Ga–O", "bonds_made": "2 Ga–O"}, "saddle": {"its_unstable_mode_moves_most": "O", "moving_O's_metals": "Ga at 1.88 Å (4 O), Ga at 1.99 Å (5 O), In at 2.39 Å (5 O)", "atoms_within_3.5_Å_of_the_moving_O_xyz": "O 0.00 0.00 0.00; Ga 0.41 0.74 -1.68; Ga -1.18 -0.96 1.27; In -0.48 2.26 0.63; O -0.56 0.34 2.48; Ga 2.60 -0.74 -0.16; O 2.26 0.56 -1.39; O -2.34 -1.57 -0.02; O 0.03 2.55 -1.38; O 1.50 2.05 1.52; O -0.13 -0.03 -3.21; In 1.51 0.37 2.84; O 2.97 -0.39 1.58; O -3.26 0.99 -0.74", "imaginary_wavenumber_cm⁻¹": 115}, "end": {"metals_about_the_emptied_site": "InGa3"}, "end_over_the_start_eV": {"r²SCAN": 0.13, "HSE06": 0.03, "DD-PBE0": 0.03, "HISS": -0.09, "HSE06, relaxed": 0.02}, "barrier_eV": {"r²SCAN": 0.67, "HSE06": 0.62, "DD-PBE0": 0.6, "HISS": 0.5, "HSE06, relaxed": 0.61}, "barrier's_range_across_methods": {"eV": 0.17, "percent_of_their_mean": 29}, "zero-point_change_eV": 0.0, "rates": {"100 °C": {"prefactor_THz": 43.0, "log10_of_the_rate_per_second": {"r²SCAN": 4.6, "HSE06": 5.3, "DD-PBE0": 5.5, "HISS": 6.9, "HSE06, relaxed": 5.3}, "range_in_decades": 2.3}, "250 °C": {"prefactor_THz": 50.0, "log10_of_the_rate_per_second": {"r²SCAN": 7.2, "HSE06": 7.8, "DD-PBE0": 7.9, "HISS": 8.9, "HSE06, relaxed": 7.8}, "range_in_decades": 1.7}, "400 °C": {"prefactor_THz": 53.0, "log10_of_the_rate_per_second": {"r²SCAN": 8.7, "HSE06": 9.1, "DD-PBE0": 9.2, "HISS": 10.0, "HSE06, relaxed": 9.1}, "range_in_decades": 1.3}}}, {"hop": "the vacancy moves", "saddles_on_the_way": 3, "at_the_highest": "a rearrangement on the way", "film's_change": {"furthest_move": "O by 2.51 Å", "move_over_0.5_Å": "5 O, 3 Ga and 1 In", "bonds_broken": "1 In–O and 7 Ga–O", "bonds_made": "6 Ga–O"}, "saddle": {"its_unstable_mode_moves_most": "Ga", "moving_O's_metals": "In at 2.00 Å (4 O), In at 2.03 Å (5 O), Ga at 2.14 Å (5 O)", "atoms_within_3.5_Å_of_the_moving_O_xyz": "O 0.00 0.00 0.00; In -1.79 0.58 0.70; In 0.72 -1.84 -0.47; Ga 0.53 0.93 -1.86; O 2.20 0.35 -0.98; Ga 2.22 0.72 0.77; O -0.24 2.44 -1.14; O 1.26 2.12 1.40; O -2.82 -0.57 -0.64; O -0.72 -0.02 -2.94; O -0.41 -3.12 0.69; Ga -2.09 -1.09 -2.25; O -1.08 -2.60 -1.81; O 2.54 -0.25 2.28; O 2.55 -2.24 0.55", "imaginary_wavenumber_cm⁻¹": 129}, "end": {"metals_about_the_emptied_site": "In2Ga2"}, "end_over_the_start_eV": {"r²SCAN": -0.52, "HSE06": -0.47, "DD-PBE0": -0.44, "HISS": -0.51, "HSE06, relaxed": -0.47}, "barrier_eV": {"r²SCAN": 0.86, "HSE06": 0.88, "DD-PBE0": 0.9, "HISS": 0.96}, "barrier's_range_across_methods": {"eV": 0.1, "percent_of_their_mean": 11}, "zero-point_change_eV": -0.03, "rates": {"100 °C": {"prefactor_THz": 30.0, "log10_of_the_rate_per_second": {"r²SCAN": 1.9, "HSE06": 1.7, "DD-PBE0": 1.4, "HISS": 0.6}, "range_in_decades": 1.3}, "250 °C": {"prefactor_THz": 28.0, "log10_of_the_rate_per_second": {"r²SCAN": 5.2, "HSE06": 5.0, "DD-PBE0": 4.8, "HISS": 4.2}, "range_in_decades": 1.0}, "400 °C": {"prefactor_THz": 27.0, "log10_of_the_rate_per_second": {"r²SCAN": 7.0, "HSE06": 6.9, "DD-PBE0": 6.7, "HISS": 6.3}, "range_in_decades": 0.7}}, "notes": ["At the saddle, relaxing in HSE06 led to another structure, with a move of 0.7 Å, so that has no value."]}, {"hop": "the vacancy moves", "saddles_on_the_way": 6, "film's_change": {"furthest_move": "O by 2.54 Å", "move_over_0.5_Å": "13 O and 4 Ga", "bonds_broken": "2 In–O and 13 Ga–O", "bonds_made": "2 In–O and 9 Ga–O"}, "saddle": {"its_unstable_mode_moves_most": "O", "moving_O's_metals": "Ga at 1.82 Å (4 O), Ga at 1.86 Å (5 O)", "atoms_within_3.5_Å_of_the_moving_O_xyz": "O 0.00 0.00 0.00; Ga -1.15 1.31 -0.52; Ga 0.86 -1.58 -0.46; O 0.94 -1.65 1.74; O -0.02 -1.56 -2.19; O -2.36 0.98 0.94; Ga -1.01 -1.70 2.02; O -0.47 2.90 0.09; O -2.27 0.67 -1.85; Ga -1.83 -1.12 -2.12; In 1.54 2.54 0.66; O 0.53 1.77 2.47; O 2.71 -1.44 -0.50; Ga -1.33 1.44 2.42; O -1.05 -0.25 3.26", "imaginary_wavenumber_cm⁻¹": 134}, "end": {"metals_about_the_emptied_site": "Ga3"}, "end_over_the_start_eV": {"r²SCAN": -0.21, "HSE06": -0.19, "DD-PBE0": -0.19, "HISS": -0.27, "HSE06, relaxed": -0.21}, "barrier_eV": {"r²SCAN": 1.17, "HSE06": 1.17, "DD-PBE0": 1.16, "HISS": 1.13, "HSE06, relaxed": 1.16}, "barrier's_range_across_methods": {"eV": 0.04, "percent_of_their_mean": 3}, "zero-point_change_eV": 0.01, "other_saddles_that_slow_it": [{"over_r²SCAN's_highest_eV": {"r²SCAN": -0.03, "HSE06": -0.07, "DD-PBE0": -0.06, "HISS": -0.01}, "imaginary_wavenumber_cm⁻¹": 123, "zero-point_change_eV": 0.0, "prefactor_THz": {"100 °C": 11.0, "250 °C": 12.0, "400 °C": 12.0}}], "rates": {"100 °C": {"prefactor_THz": 7.2, "log10_of_the_rate_per_second": {"r²SCAN": -3.0, "HSE06": -3.0, "DD-PBE0": -2.9, "HISS": -2.6, "HSE06, relaxed": -2.9}, "range_in_decades": 0.4}, "250 °C": {"prefactor_THz": 7.8, "log10_of_the_rate_per_second": {"r²SCAN": 1.5, "HSE06": 1.6, "DD-PBE0": 1.6, "HISS": 1.8, "HSE06, relaxed": 1.6}, "range_in_decades": 0.3}, "400 °C": {"prefactor_THz": 8.0, "log10_of_the_rate_per_second": {"r²SCAN": 4.0, "HSE06": 4.1, "DD-PBE0": 4.1, "HISS": 4.2, "HSE06, relaxed": 4.1}, "range_in_decades": 0.2}}, "notes": ["Its rates count the other saddle given too, while the barrier and the prefactor beside them are those of r²SCAN's highest alone. A height over it is from single points at both saddles, as the search left them, with spin tested only at a narrow gap. Relaxed HSE06 takes HSE06's."]}]}, {"charge": "0", "start": {"vacant_O_site_in_the_perfect_film": {"its_metals_(and_how_many_O_each_has)": "Ga at 1.87 Å (5 O), Ga at 1.94 Å (4 O), In at 2.16 Å (6 O)", "Bader_charge_e": -1.3, "electron's_potential_energy_over_the_mean_at_O_eV": -0.28}, "trapped_electrons": {"of_the_highest_filled_level": "Ga with 3 O has 22% (and gains 0.63 e), In with 4 O has 19% (and gains 0.52 e)", "closest_of_those_metals": "Ga–In at 2.66 Å, against 3.08 in the perfect film"}}, "search": "14 relaxations at neighbouring places, 16 NEBs and 17 saddles", "ionising": "It can give electrons to the conduction band. In r²SCAN the lowest such way found has its top 1.13 eV over the start. That is only an upper bound, and has no rate, since the band lies well over its true edge at this k-point.", "hops": [{"hop": "the vacancy moves", "saddles_on_the_way": 2, "film's_change": {"furthest_move": "O by 2.59 Å", "move_over_0.5_Å": "2 O, 1 Ga and 1 In", "bonds_broken": "2 Ga–O", "bonds_made": "3 Ga–O"}, "saddle": {"its_unstable_mode_moves_most": "O", "moving_O's_metals": "Ga at 1.78 Å (3 O), In at 2.11 Å (5 O), Ga at 2.34 Å (4 O)", "atoms_within_3.5_Å_of_the_moving_O_xyz": "O 0.00 0.00 0.00; Ga 1.00 0.18 -1.47; In -0.17 1.51 1.46; Ga -2.29 -0.13 0.49; Ga -0.50 -2.89 0.32; O 1.32 -2.65 0.20; O 0.21 3.13 0.13; O -2.20 -2.13 0.84; O 2.03 -1.13 -2.18; O 0.93 1.65 -2.57; O -2.04 1.78 -1.72; O -1.24 -2.62 -1.41; O -2.14 2.46 1.27", "imaginary_wavenumber_cm⁻¹": 131}, "end": {"trapped_electrons": {"of_the_highest_filled_level": "In with 4 O has 16% (and gains 0.56 e), Ga with 3 O has 13% (and gains 0.40 e), Ga with 4 O has 12% (and gains 0.37 e)", "closest_of_those_metals": "In–Ga at 2.79 Å, against 2.98 in the perfect film"}, "metals_about_the_emptied_site": "InGa2"}, "end_over_the_start_eV": {"r²SCAN": 0.26, "HSE06": 0.31, "DD-PBE0": 0.38, "HISS": 0.51, "HSE06, relaxed": 0.31}, "barrier_eV": {"r²SCAN": 1.72, "HSE06": 1.94, "DD-PBE0": 2.12, "HISS": 2.43, "HSE06, relaxed": 1.95}, "barrier's_range_across_methods": {"eV": 0.71, "percent_of_their_mean": 35}, "zero-point_change_eV": -0.11, "rates": {"100 °C": {"prefactor_THz": 5500.0, "log10_of_the_rate_per_second": {"HSE06": -10.5, "DD-PBE0": -12.9, "HISS": -17.0, "HSE06, relaxed": -10.6}, "range_in_decades": 6.5}, "250 °C": {"prefactor_THz": 3800.0, "log10_of_the_rate_per_second": {"HSE06": -3.1, "DD-PBE0": -4.9, "HISS": -7.8, "HSE06, relaxed": -3.2}, "range_in_decades": 4.7}, "400 °C": {"prefactor_THz": 3200.0, "log10_of_the_rate_per_second": {"HSE06": 1.0, "DD-PBE0": -0.4, "HISS": -2.7, "HSE06, relaxed": 0.9}, "range_in_decades": 3.6}}, "notes": ["At the saddle, in r²SCAN, the highest filled level lies over the conduction edge or within 0.3 eV of it, so in a larger cell the band may take its electrons.", "Its prefactor is unusually large, as the modes are much softer at the saddle. The harmonic rate may be too high, or another of its saddles may limit it."]}]}], "note_on_the_runs": "A run of rough relaxations has up to four, with the time of all and the steps of the longest.", "run_times": ["rough r²SCAN relaxations of a search, in our DFT code, 8 runs (179 atoms): 136 to 1,425 s each on 4 vCPUs (AMD EPYC, Intel Xeon).", "rough r²SCAN bands, with their saddles and descents, in our DFT code, 60 runs (179 atoms): 326 to 4,707 s each on 4 vCPUs (AMD EPYC, Intel Xeon).", "r²SCAN saddle search and single point, in our DFT code, 5 runs (179 atoms): 194 to 473 s each on 8 vCPUs (AMD EPYC).", "single points in HSE06, DD-PBE0, HISS, with the search for lower states, in our DFT code, 8 runs (179 atoms): 39 to 120 s each on one H100.", "HSE06 saddle search and single point, in our DFT code, 4 runs (179 atoms): 29 to 86 s each on one H100.", "r²SCAN relaxation and single point, in our DFT code, 4 runs (179 atoms): 169 to 324 s each on 8 vCPUs (AMD EPYC, Intel Xeon).", "HSE06 relaxation and single point, in our DFT code, 4 runs (179 atoms): 23 to 26 s each on one H100.", "the whole cell's rough r²SCAN force constants, by finite differences, in our DFT code, 8 runs (179 atoms): 197 to 282 s each on one H100.", "single points in r²SCAN, HSE06, DD-PBE0, HISS, with the search for lower states, in our DFT code, 4 runs (179 atoms): 41 to 69 s each on one H100."]}